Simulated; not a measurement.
{"title": "Diffusion of Na through Ti₅Si₃, as an interstitial", "series": ["Guests in Ti₅Si₃, between the sites", "Na in silicides, between the sites"], "method": "Plane-wave PAW DFT in our DFT code, in a neutral periodic cell of the ideal crystal, of fixed size, at 0 K, with no zero-point energy or spin–orbit coupling. The learned potential PET-OMat-S 1.0 proposed starting structures, and gives none of the values. r²SCAN relaxed them with quicker settings: a 2×2×2 k-mesh, a smearing of 0.2 eV, coarser grids, larger cores for a host's late metals, and plane waves that fade out around 390 eV. r²SCAN's energies are single points at those structures, on a 5×5×5 mesh (interpolated from a coarser one) with that cutoff at 390 eV and a search for lower electronic and magnetic states, and are extrapolated from a smearing of 0.1 eV to none. PBEsol, RPBE and optB86b-vdW gave single points on the coarse mesh, with spin only where r²SCAN has moments and with those structures stretched to each one's own lattice, and take r²SCAN's correction for the mesh.", "search": "The potential found 9 forms and tried 33 paths between them. r²SCAN then made 9 relaxations, screened the saddles that could matter by single points, and made 2 climbing-image elastic bands, from bent starts. No saddle's vibrations were calculated. The search lets the guest push out a host atom that stays near, but adds no other defect to the ideal crystal. This is diffusion through the perfect lattice, while in a real film grain boundaries are often much faster.", "definitions": "The migration barrier is the highest saddle of the lowest path found on which the guest can travel without end, over the defect's lowest form. The highest saddle over the guest's own element is the solution energy plus the barrier. The guest comes from body-centred cubic Na. A relaxation volume is by how much the defect would swell the crystal at a fixed shape (which the bulk modulus also assumes), and directions are on the conventional cell's three axes.", "known_errors": "Interstitials' barriers in compounds haven't been checked against measurements. In tests, a final mesh 1.6 times as dense moved 9 barriers by 0.01 eV on average (0.4% of their size, and 0.03 eV at most), and 21 vacancies' formation energies by 0.03 eV on average (1.4% of their size, and 0.13 eV at most). Cells of twice the size moved 14 barriers by 0.09 eV on average (3.0% of their size, and 0.39 eV at most), and 12 vacancies' formation energies by 0.07 eV on average (2.3% of their size, and 0.29 eV at most). VASP in our DFT code's place moved 7 barriers by 0.01 eV on average (0.3% of their size, and 0.02 eV at most), and 4 vacancies' formation energies by 0.01 eV on average (0.3% of their size, and 0.02 eV at most). The search can miss a lower path or form. Of 53 routes that a test searched again, twice as hard and with other potentials, 4 ended with a saddle or a resting form over 0.1 eV lower, and 2 with one that much higher, by up to 23% of the barrier. ", "host": {"name": "Ti₅Si₃", "structure": "Mn₅Si₃ type", "space_group": "P6_3/mcm (193)", "r²SCAN lattice constants, Å": [7.444, 7.444, 5.113], "r²SCAN bulk modulus, GPa": 148, "supercell": "144 sites, at least 12.89 Å from their images", "formation energy, eV per atom": {"r²SCAN": -0.81, "PBEsol": -0.84, "RPBE": -0.75, "optB86b-vdW": -0.78}, "r²SCAN chemical potentials, in eV from the pure elements'": {"Ti-rich": {"Ti": 0.0, "Si": -2.17}, "Si-rich": {"Ti": -1.3, "Si": 0.0}}}, "values": {"migration barrier, eV": {"r²SCAN": 0.62, "PBEsol": 0.66, "RPBE": 0.69, "optB86b-vdW": 0.66}, "solution energy, eV": {"r²SCAN": 3.71, "PBEsol": 3.65, "RPBE": 3.71, "optB86b-vdW": 3.51}, "highest saddle over the guest's own element, eV": {"r²SCAN": 4.33, "PBEsol": 4.31, "RPBE": 4.4, "optB86b-vdW": 4.17}, "directions": "That barrier is for travel along [0 0 1] or any equivalent.", "migration barrier in all three dimensions (an upper bound), eV": {"r²SCAN": 4.16, "PBEsol": 4.17, "RPBE": 3.94, "optB86b-vdW": 4.1}, "agreement": "r²SCAN, PBEsol, RPBE and optB86b-vdW put the migration barrier from 0.62 to 0.69 eV, a spread of 11% of r²SCAN's value."}, "rates": {"about": "Each is log₁₀ of a rate in s⁻¹, as ν exp(−E/kT) with that functional's energy. ν is 4.4 THz, the frequency in a sine-shaped well of the limiting hop's r²SCAN height, length and mass. That leaves out the entropy and the number of equivalent hops, which can add two or more decades, and an error of 0.1 eV is 0.75 decades at 400 °C.", "one interstitial's passages over the highest saddle": {"100 °C": {"r²SCAN": 4.3, "PBEsol": 3.7, "RPBE": 3.3, "optB86b-vdW": 3.7}, "400 °C": {"r²SCAN": 8.0, "PBEsol": 7.7, "RPBE": 7.5, "optB86b-vdW": 7.7}, "800 °C": {"r²SCAN": 9.7, "PBEsol": 9.5, "RPBE": 9.4, "optB86b-vdW": 9.5}}}, "the lowest form, in r²SCAN": {"form": "The guest lies off the sites, 2.26 Å from the nearest.", "guest's nearest atoms' distances, Å": {"Ti": [2.55, 2.55, 2.55, 2.55, 2.55, 2.55], "Si": [3.14, 3.14, 3.14, 3.14, 3.14, 3.14]}, "guest's moment, μB": 0.0, "relaxation volume, Å³": 17.6, "atoms around the guest (x y z from it, Å)": "Ti -1.04 -1.80 1.47; Ti 2.08 0.00 1.47; Ti -1.04 1.80 1.47; Ti 1.04 -1.80 -1.47; Ti -2.08 0.00 -1.47; Ti 1.04 1.81 -1.47; Si 1.44 2.49 1.26; Si -2.87 0.00 1.26; Si -1.44 -2.49 -1.26; Si 2.87 0.00 -1.26; Si 1.44 -2.49 1.26; Si -1.44 2.49 -1.26"}, "the highest saddle, in r²SCAN": {"on a hop in which": "the guest moves 2.56 Å", "guest's nearest atoms' distances, Å": {"Ti": [2.28, 2.28, 2.28], "Si": [2.88, 2.88, 2.89]}, "guest's moment, μB": 0.0, "relaxation volume, Å³": 18.1, "atoms around the guest (x y z from it, Å)": "Ti -1.14 1.97 0.00; Ti -1.14 -1.97 0.00; Ti 2.28 0.00 0.00; Si -2.88 0.00 0.00; Si 1.44 2.50 0.00; Si 1.45 -2.50 0.00; Ti -1.88 0.00 2.58; Ti -1.88 0.00 -2.58; Ti 0.94 -1.63 2.58; Ti 0.94 -1.63 -2.58; Ti 0.94 1.63 -2.58; Ti 0.94 1.63 2.58"}, "path": {"about": "Energies here are r²SCAN's with the quicker settings, over form A, which is the lowest with the final ones. These hops can be repeated without end, and each round advances the guest by 2.56 Å along [0 0 1] on average.", "forms": {"A": {"energy, eV": 0.0, "form": "The guest lies off the sites, 2.26 Å from the nearest."}}, "hops": [{"from": "A", "to": "A", "in which": "the guest moves 2.56 Å", "top, eV": 0.61}]}, "run_times": ["r²SCAN relaxation of the perfect supercell, in our DFT code (144 atoms): 132 s on 16 vCPUs (AMD EPYC).", "r²SCAN single points at the full cutoff, on the fine mesh with a search for lower electronic states, and on the coarse mesh, in our DFT code, 5 runs (144 to 145 atoms): 1,126 to 8,199 s each on 32 vCPUs (AMD EPYC, Intel Xeon).", "single points in PBEsol, RPBE, optB86b-vdW, in our DFT code, 2 runs (144 to 145 atoms): 230 to 940 s each on 8 vCPUs (AMD EPYC).", "relaxations of a reference crystal or molecule in each functional, in our DFT code, 8 runs (2 to 16 atoms): 5 to 34 s each on 8 vCPUs (AMD EPYC).", "a search for forms and paths with the learned potential PET-OMat-S 1.0, which only proposes structures (145 atoms): 416 s on 8 vCPUs (AMD EPYC).", "a stretch of the search for the lowest path, which is many r²SCAN relaxations and elastic bands, in our DFT code, 2 runs (145 atoms): 35 to 2,736 s each on 16 vCPUs (AMD EPYC)."]}